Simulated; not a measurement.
{"title": "Ordered monolayers of R–PO(OH)₂ (R = 1H,1H,2H,2H-perfluorodecyl) on bare MgO(100)", "method": "Plane-wave PAW DFT in VASP 6.6.1, at 0 K with no vibrations. rev-vdW-DF2 relaxed the structures, and r²SCAN+rVV10, optB88-vdW and BEEF-vdW are single points on those. The three vdW-DFs use VASP's recommended PAW datasets at 500 eV, and r²SCAN+rVV10 harder ones at 600 eV. The single points have real-space projectors, a dipole correction and on a metal a finer mesh of k-points than the relaxations. Smearing is Gaussian, of 0.15 eV on a metal and otherwise 0.03, and energies are extrapolated to none. At each density, rigid molecules with extended chains were packed from random starts, the learned potential PET-MAD-S with D3 relaxed and varied the best of those, and DFT relaxed the lowest few. The free molecule is the lowest of up to four conformers, with its chain extended. A second search on the potential began from the lowest arrangements of the heads and their protons that it had found with ethyl tails.", "known_errors": "This kind of calculation missed our marks against measured monolayers, each of which was compared at its measured density, or else at the one with the lowest energy per molecule. For 33 layers the change of work function was off by 0.5 to 0.6 eV (69 to 87%, by the functional), mostly too negative, which is about as poor as guessing one value. Only 8 of those were measured from a clean face, and there rev-vdW-DF2 was off by 0.4 eV (56%). The tilts of 22 were off by 23° (109%), mostly too large. The thicknesses of 13 were off by 18%, and the densities of 18 by 19%, both mostly too small. The energies are unchecked. A second, harder search of 55 random layers found a packing over 0.1 eV lower for 3 of them, by up to 0.3 eV (16%). It moved their changes of work function, which depend strongly on the packing, by about 0.14 eV (12%) on average, and by up to 1.6 eV. Finer k-points moved 16 layers' energies by at most 0.02 eV (0.3% on average). The layer is a perfect crystal with at most three molecules in its cell, on a flat face. So small a cell can space the heads unevenly, which overstates a layer's crowding. A real layer has disordered chains, domains and pinholes, and may rebuild the face, as thiolates do on Cu, Ag and Au by binding adatoms. The search started from the stated form of the head, with acidic protons free to move, so another form may be lower. No barrier to forming the layer, or to its falling apart, was calculated. The energies leave out the entropy that a gas loses on binding, and any solvent, so they don't by themselves say which density forms. ", "face": {"name": "bare MgO(100)", "made": "The slab was cut from the bulk crystal, with 3 planes, of which the lowest is held. Its back is bare and relaxed. It keeps the lattice constants of r²SCAN+rVV10, and was relaxed again in each layer's own cell."}, "molecule": {"formula": "C₁₀H₆F₁₇O₃P", "smiles": "OP(=O)(O)CCC(F)(F)C(F)(F)C(F)(F)C(F)(F)C(F)(F)C(F)(F)C(F)(F)C(F)(F)F", "R": "1H,1H,2H,2H-perfluorodecyl"}, "equation": "R–PO(OH)₂ → RPO₃H* + H*", "notation": "* marks what is on the face, and a negative energy is downhill from the clean face and the gas. The H* is on one of the face's anions. A tilt is from the face's normal, and the thickness runs from the clean face's highest atom to each molecule's highest, both other than H, and is averaged over the cell's molecules. The change of work function is that of the vacuum level over the face, against that under the slab. It leaves out band bending.", "layers": [{"molecules_per_nm²": 3.79, "area_per_molecule_Å²": 26.4, "molecules_in_the_cell": 2, "k_points": "3×2", "energy_of_the_equation_per_molecule_eV": {"rev-vdW-DF2": -3.1, "r²SCAN+rVV10": -3.55, "optB88-vdW": -3.79, "BEEF-vdW": -3.06}, "energy_per_area_in_rev-vdW-DF2_eV_per_nm²": -11.7, "change_of_work_function_eV": {"rev-vdW-DF2": 1.59, "r²SCAN+rVV10": 1.69, "optB88-vdW": 1.61, "BEEF-vdW": 1.69}, "tilt_of_each_tail_degrees": [22, 23], "thickness_Å": 16.3, "gauche_bonds_within_the_cell's_tails": 0, "each_molecule's_bonds_to_the_face_Å": ["O–Mg 2.01, O–Mg 2.01, O–Mg 2.25, O–Mg 2.32", "O–Mg 1.93, O–Mg 2.07, O–Mg 2.08"], "packings_relaxed_with_the_potential": 478, "DFT's_other_packings_above_it_eV_per_molecule": [0.06, 0.09, 0.17], "doubts": ["Some of these results are doubtful; see the notes after them."], "notes_on_the_results": {"doubts": ["Protons moved as it relaxed. In each cell the molecules have given 3 to the face, where by the equation they give 2. The values are of the relaxed structure.", "The molecules have pulled 1 Mg a cell out of the face, so they may go on to etch it."]}}, {"molecules_per_nm²": 3.25, "area_per_molecule_Å²": 30.8, "molecules_in_the_cell": 2, "k_points": "2×3", "energy_of_the_equation_per_molecule_eV": {"rev-vdW-DF2": -2.87, "r²SCAN+rVV10": -3.24, "optB88-vdW": -3.47, "BEEF-vdW": -2.81}, "energy_per_area_in_rev-vdW-DF2_eV_per_nm²": -9.3, "change_of_work_function_eV": {"rev-vdW-DF2": 2.61, "r²SCAN+rVV10": 2.73, "optB88-vdW": 2.63, "BEEF-vdW": 2.73}, "tilt_of_each_tail_degrees": [33, 34], "thickness_Å": 15.2, "gauche_bonds_within_the_cell's_tails": 0, "each_molecule's_bonds_to_the_face_Å": ["O–Mg 2.08, O–Mg 2.11", "O–Mg 2.02, O–Mg 2.08"], "packings_relaxed_with_the_potential": 473, "DFT's_other_packings_above_it_eV_per_molecule": [0.15, 0.15]}, {"molecules_per_nm²": 2.84, "area_per_molecule_Å²": 35.2, "molecules_in_the_cell": 1, "k_points": "3×3", "energy_of_the_equation_per_molecule_eV": {"rev-vdW-DF2": -2.58, "r²SCAN+rVV10": -2.96, "optB88-vdW": -3.2, "BEEF-vdW": -2.63}, "energy_per_area_in_rev-vdW-DF2_eV_per_nm²": -7.3, "change_of_work_function_eV": {"rev-vdW-DF2": 1.11, "r²SCAN+rVV10": 1.2, "optB88-vdW": 1.12, "BEEF-vdW": 1.23}, "tilt_of_each_tail_degrees": [46], "thickness_Å": 13.6, "gauche_bonds_within_the_cell's_tails": 0, "each_molecule's_bonds_to_the_face_Å": ["O–Mg 2.05, O–Mg 2.06"], "packings_relaxed_with_the_potential": 236, "DFT's_other_packings_above_it_eV_per_molecule": [0.04, 0.13]}], "between_the_densities": {"molecules_per_nm²_with_the_lowest_energy_per_molecule": {"rev-vdW-DF2": 3.79, "r²SCAN+rVV10": 3.79, "optB88-vdW": 3.79, "BEEF-vdW": 3.79}, "one_density_is_within_0.05_eV_of_the_lowest_in_every_method": true, "energy_of_each_added_molecule_eV": {"from 2.84 to 3.25 per nm²": {"rev-vdW-DF2": -4.9, "r²SCAN+rVV10": -5.2, "optB88-vdW": -5.4, "BEEF-vdW": -4.0}, "from 3.25 to 3.79 per nm²": {"rev-vdW-DF2": -4.4, "r²SCAN+rVV10": -5.4, "optB88-vdW": -5.7, "BEEF-vdW": -4.5}}, "note": "An added molecule's energy is a small difference between two layers, which magnifies their errors several times."}, "structure_of_one_layer": {"molecules_per_nm²": 3.25, "cell_Å": [[-8.899, 2.966, 0.0], [-2.966, -5.933, 0.0], [0.0, 0.0, 42.0]], "atoms_Å": ["Mg -2.98 -2.97 1.04 held", "O -7.43 -1.49 1.00 held", "Mg -7.45 -1.50 3.17", "O -2.99 -2.94 3.20", "Mg -3.00 -3.12 5.35", "O -7.38 -1.47 5.23", "Mg -2.98 -0.01 1.04 held", "O -7.43 1.48 1.00 held", "Mg -7.44 1.48 3.16", "O -2.99 -0.05 3.16", "Mg -2.99 0.12 5.21", "O -7.46 1.49 5.25", "Mg -8.92 -0.01 1.04 held", "O -4.47 -1.49 1.00 held", "Mg -4.48 -1.50 3.07", "O -8.93 0.02 3.15", "Mg -8.83 -0.08 5.44", "O -4.44 -1.43 5.53", "Mg -0.02 -0.01 1.04 held", "O -4.47 1.48 1.00 held", "Mg -4.49 1.50 3.14", "O -0.04 -0.01 3.15", "Mg 0.07 0.03 5.25", "O -4.50 1.42 5.20", "Mg -5.95 -0.01 1.04 held", "O -1.50 -1.49 1.00 held", "Mg -1.49 -1.51 3.10", "O -5.93 -0.03 3.14", "Mg -6.02 0.06 5.23", "O -1.50 -1.38 5.38", "Mg -8.92 -2.97 1.04 held", "O -4.47 -4.46 1.00 held", "Mg -4.46 -4.45 3.15", "O -8.92 -2.98 3.13", "Mg -8.90 -2.99 5.43", "O -4.47 -4.47 5.23", "Mg -5.95 -2.97 1.04 held", "O -10.40 -1.49 1.00 held", "Mg -10.36 -1.49 3.16", "O -5.92 -2.97 3.16", "Mg -6.05 -3.03 5.42", "O -10.38 -1.48 5.23", "O -10.75 -1.86 8.26", "P -10.52 -0.29 8.15", "O -11.65 0.35 7.35", "O -9.14 0.04 7.53", "C -10.56 0.30 9.86", "C -11.84 -0.16 10.56", "C -11.71 -0.07 12.07", "F -11.55 1.24 12.47", "F -10.58 -0.76 12.49", "C -12.95 -0.67 12.80", "F -14.03 0.09 12.44", "F -13.13 -1.94 12.31", "C -12.88 -0.76 14.36", "F -12.64 0.49 14.85", "F -11.85 -1.59 14.70", "C -14.19 -1.32 15.03", "F -15.22 -0.47 14.74", "F -14.45 -2.55 14.51", "C -14.12 -1.45 16.60", "F -13.08 -2.28 16.92", "F -13.89 -0.22 17.12", "C -15.42 -2.04 17.26", "F -15.66 -3.28 16.73", "F -16.47 -1.23 16.96", "C -15.34 -2.20 18.81", "F -14.37 -3.11 19.12", "F -15.03 -1.01 19.39", "C -16.67 -2.70 19.48", "F -17.66 -1.79 19.34", "F -17.08 -3.87 18.96", "F -16.43 -2.87 20.81", "H -7.97 -0.71 8.35", "H -10.45 1.39 9.86", "H -9.67 -0.13 10.35", "H -12.06 -1.21 10.31", "H -12.70 0.45 10.25", "O -7.35 -1.33 8.87", "P -7.31 -2.79 8.25", "O -6.05 -3.00 7.43", "O -8.63 -3.05 7.49", "C -7.27 -3.89 9.68", "C -8.56 -3.82 10.50", "C -8.55 -4.81 11.65", "F -7.41 -4.65 12.41", "F -8.53 -6.11 11.18", "C -9.78 -4.66 12.59", "F -9.69 -3.43 13.18", "F -10.91 -4.67 11.82", "C -9.94 -5.76 13.71", "F -8.71 -6.07 14.21", "F -10.46 -6.88 13.12", "C -10.86 -5.31 14.90", "F -10.21 -4.33 15.59", "F -12.01 -4.79 14.37", "C -11.23 -6.46 15.90", "F -11.93 -7.42 15.24", "F -10.06 -6.99 16.37", "C -12.09 -6.00 17.14", "F -13.26 -5.47 16.68", "F -11.41 -5.03 17.82", "C -12.42 -7.14 18.16", "F -13.09 -8.14 17.51", "F -11.26 -7.64 18.67", "C -13.31 -6.71 19.37", "F -12.70 -5.77 20.12", "F -14.51 -6.23 18.96", "F -13.53 -7.80 20.14", "H -9.90 -2.40 7.99", "H -6.40 -3.62 10.30", "H -7.11 -4.91 9.30", "H -9.44 -4.04 9.88", "H -8.69 -2.81 10.93", "H -4.46 -1.62 6.51", "H -1.68 -1.60 6.33"]}, "run_times": ["rev-vdW-DF2 relaxation of a molecule in VASP, with the learned potential PET-MAD-S choosing the steps, 3 runs (37 atoms): 749 to 2,086 s each on 32 vCPUs (AMD EPYC).", "single points of a molecule in VASP, in rev-vdW-DF2, optB88-vdW, BEEF-vdW (37 atoms): 1,159 s on 32 vCPUs (AMD EPYC).", "single points of a molecule in VASP, in r²SCAN+rVV10 (37 atoms): 684 s on 32 vCPUs (AMD EPYC).", "search over packings with the learned potential PET-MAD-S and D3, 21 runs (62 to 116 atoms): 553 to 1,440 s each on 32 vCPUs (AMD EPYC, Intel Xeon).", "rev-vdW-DF2 relaxation in VASP, with the learned potential PET-MAD-S choosing the steps, 10 runs (61 to 116 atoms): 257 to 1,434 s each on 32 vCPUs (AMD EPYC, Intel Xeon).", "rev-vdW-DF2 relaxation in VASP, with the learned potential PET-MAD-S choosing the steps, 7 runs (24 to 42 atoms): 186 to 1,834 s each on 16 vCPUs (AMD EPYC, Intel Xeon).", "single points in VASP, in rev-vdW-DF2, optB88-vdW, BEEF-vdW, 3 runs (61 to 116 atoms): 351 to 686 s each on 32 vCPUs (AMD EPYC).", "single points in VASP, in r²SCAN+rVV10, 6 runs (24 to 116 atoms): 133 to 731 s each on 32 vCPUs (AMD EPYC, Intel Xeon).", "single points in VASP, in rev-vdW-DF2, with spin, 3 runs (61 to 116 atoms): 302 to 942 s each on 32 vCPUs (AMD EPYC, Intel Xeon).", "single points in VASP, in rev-vdW-DF2, optB88-vdW, BEEF-vdW, 3 runs (24 to 42 atoms): 225 to 588 s each on 16 vCPUs (AMD EPYC).", "search over packings with the learned potential PET-MAD-S and D3, 10 runs (37 to 61 atoms): 143 to 341 s each on 16 vCPUs (AMD EPYC, Intel Xeon)."]}